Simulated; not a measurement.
{"series": "Core-level shifts of the host's atoms around an interstitial guest next to a vacancy of W in bulk 2H-WSe₂", "what_changes": "the guest and the charge, and with them at times the shape or the kind of site", "about": "These values are gathered from the members' own records, and the series may have further members that aren't given here. A pair of members is compared in the methods that have both. The methods disagree on it if two put it in opposite orders, each by more than any stated margin, and it's otherwise too close to tell if one is within that margin. Signs are counted likewise. A percentage is null where the mean size is within the margin. Agreement between methods doesn't show that they're right.", "quantities": [{"quantity": "the Se 3d shift of any Se that is bonded to H, or else of the defect's own Se, or else of the one whose bonds it changes most, or if our count of bonds finds none, of the one within 5.5 Å that has the largest initial-state shift, against its own site in the perfect crystal (or, if it's on none, the mean of the sites), in eV", "methods_and_checks": ["Each is a ΔSCF shift in VASP, with a whole core hole, on r²SCAN's structure in a cell of 120 sites, and is positive for a higher binding energy. A small v is a vacancy. This method missed its lab check: r²SCAN's shifts of hosts' atoms were a mean 56% off those measured for the same bonds at surfaces, at interfaces and in films, mostly too large at charged defects and too small at neutral ones, and its shifts of guests were 89% off. That of Si–H in silicon had the wrong sign, and no metal's line was checked."], "members": [{"member": "v_W–H_i(+1)", "note": "The Se is on or near a site of its own, 1.5 Å from the nearest part of the defect, and has 1 H at 1.49 Å and 2 W at 2.56 Å. Another Se shifts the other way, by -0.76 eV in r²SCAN. In the search for starts, another spin was too close to this closed shell to tell which is lower. With the hole the lowest empty level lies only 0.16 eV in r²SCAN and 0.13 eV in PBEsol above the highest filled one, at this k-point. So some charge may have fallen towards that hole, or another final state may lie close by, and this shift is less sure.", "r²SCAN": 0.93, "HSE06": 0.96, "PBEsol": 0.81}, {"member": "v_W–H_i(-1)", "note": "The Se is on or near a site of its own, 2.6 Å from the nearest part of the defect, and has 2 W at 2.48 Å. In the search for starts, another spin was too close to this closed shell to tell which is lower. With the hole the lowest empty level lies only 0.19 eV in PBEsol above the highest filled one, at this k-point. So some charge may have fallen towards that hole, or another final state may lie close by, and this shift is less sure.", "r²SCAN": -1.35, "HSE06": -1.38, "PBEsol": -1.29}], "agreement": {"margin": 0.1, "all methods": {"on_each_member's_sign": {"agree": 2, "disagree": 0}, "on_each_pair's_order": {"agree": 1, "disagree": 0}}, "HSE06 against r²SCAN": {"on_each_member's_sign": {"agree": 2, "disagree": 0}, "on_each_pair's_order": {"agree": 1, "disagree": 0}, "mean_difference": 0.0, "mean_absolute_difference_as_percent_of_the_mean_size": 2.6, "mean_absolute_difference_in_changes_between_members_as_percent_of_their_mean_size": 2.6}, "PBEsol against r²SCAN": {"on_each_member's_sign": {"agree": 2, "disagree": 0}, "on_each_pair's_order": {"agree": 1, "disagree": 0}, "mean_difference": -0.03, "mean_absolute_difference_as_percent_of_the_mean_size": 7.9, "mean_absolute_difference_in_changes_between_members_as_percent_of_their_mean_size": 7.9}}}]}